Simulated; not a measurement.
{"material": "P-3m1 Sb₂Te(0001) on Fm-3m MnSe(100)", "family": "metals on semiconductors and insulators", "design": {"substrate": "MnSe", "film": "Sb2Te", "fit": 1}, "method": "One abrupt interface between two stoichiometric slabs in vacuum, at 0 K, with the film strained to the substrate. Indices are on the axes of each space group's standard setting. Each crystal was relaxed beforehand in r²SCAN+rVV10 in VASP. The learned potential PET-MAD ranked its faces and endings, and with D3 chose the arrangement, and but for magnetic metals and some other magnets set the film's thinning and inner displacements and each slab's far face, which DFT holds as they are. r²SCAN+rVV10 in our DFT code (PAW, 480 eV, dipole correction) relaxed up to 6 Å on each side of the interface, and the same atoms of each slab alone, for up to three pairs of endings. The values are those of the pair with the highest work of separation less the cost of its two cuts, which is the potential's less what the bare slabs gain in DFT. Band edges are those of the unstrained bulk crystals in HSE06, plus any spin–orbit shift from r²SCAN in VASP, lined up by the atoms' potentials in each slab's middle, and followed to the interface along any field there.", "check_against_measurements": {"summary": "The barriers were compared with published measurements on 249 pairs, whatever face was measured and with a pair's two barriers related by its measured gap, and were 0.45 eV off for electrons and 0.53 for holes (root mean square), with the largest misses on wide gaps. Their differences between two substrates under one metal beat predicting none, though for electrons only narrowly without the gaps of over 5 eV, but those between two metals on one substrate didn't: they were 0.44 eV off against 0.38, though 70% of those measured at 0.2 eV or more had the right sign. The works were compared with those of 62 pairs, mostly from liquid drops on ceramics or glass and then raised by 28% (the median by which the solid metals' calculated surface energies exceed their liquids' measured surface tensions), and were 0.76 J/m² too high on average, most of all on nitrides, SiC and diamond, and their differences were worse than predicting none (1.04 against 0.54 J/m²). The dipole is unchecked. Where two metals' barriers were calculated to differ by 0.65 eV or more, the measured difference was typically a third of that, so a ranking of metals is the calculation's, and may not hold in real contacts. The 25 electron barriers that were calculated at 0.6 eV or less, with 1.5 eV or more for holes, were 0.5 eV too low on average. About a fifth of the library was added after this comparison: most of its magnets, ordered alloys and semimetals, every crystal of over 24 atoms, and those with Pr, Nd or a noble gas. Eleven electron barriers with those metals, seven of them Cr's, were then 0.77 eV off, or 0.43 without Cr on BN, which was 2.2 eV too low. Three more were stopped unfinished.", "properties": {"electron barrier": {"bar": "missed, with an error in a change of substrate of 0.63 eV, against a bar of 0.40 and 1.31 for predicting no change", "least_change_taken_as_resolved": "0.65 eV"}, "hole barrier": {"bar": "missed, with an error in a change of substrate of 0.80 eV, against a bar of 0.40 and 1.71 for predicting no change", "least_change_taken_as_resolved": "0.8 eV"}}, "failed": {"a barrier's change between two metals on one substrate": "an error of 0.44 eV, against a bar of 0.40 and 0.38 for predicting no change", "work of separation": "an error in a change of 1.04 J/m², against a bar of 0.45 and 0.54 for predicting no change"}}, "known_limit": "Against measurements of liquid metals on crystals with a gap, this method's works of separation did worse than predicting no change. They are those of ideal, clean faces, and can be many times the measured ones, above all on diamond, SiC and nitrides. Our DFT code often warns that a k-mesh, which is shifted off Γ, lacks the crystal's symmetry. For 107 bulk crystals with that warning, the HSE06 gaps were within 0.1 eV of VASP's. Its effect on the slabs is untested.", "warnings": ["HSE06 can miss a magnet's gap by over 1 eV. It makes those of iron(III)'s and chromium(III)'s oxides too wide, and those of manganese(II)'s compounds too narrow.", "Nothing tests how far the two crystals would react in time, or whether this interface could be grown. Other faces, endings or oxygen contents can give very different values."], "caution": "Some of these results are doubtful; see the notes after them.", "substrate": {"formula": "MnSe", "space_group": "Fm-3m", "lattice_lengths_A": [5.398, 5.398, 5.398], "face": "(100)", "cells_in_the_ending": 1, "outer_planes_before_relaxing": "Mn₂Se₂, Mn₂Se₂ at 2.7 Å", "on_the_relaxed_bare_face": "each element's outermost atom lies at a depth of 0.0 Å for Se and 0.3 Å for Mn", "space_group_note": "The group is that without the spins. The cell was relaxed in a magnetic order of lower symmetry.", "hse06_gap_eV": 2.2, "r2scan_rvv10_gap_without_spin_orbit_coupling_eV": 1.45, "spin_orbit_coupling_included": true, "bare_ionisation_energy_eV": 4.95, "bare_electron_affinity_eV": 2.76}, "film": {"formula": "Sb2Te", "space_group": "P-3m1", "lattice_lengths_A": [4.316, 4.316, 17.768], "face": "(0001)", "cells_in_the_ending": 1, "outer_planes_before_relaxing": "Sb, Sb at 1.5 Å", "on_the_relaxed_bare_face": "each element's outermost atom lies at a depth of 0.0 Å for Sb and 7.7 Å for Te", "note": "The lattice lengths are the unstrained crystal's, and the bare levels the strained film's.", "bare_work_function_eV": 4.49}, "fit": "7 cells of Sb₂Te(0001) on 4 of MnSe(100), with [1-100] along [011], in 116.6 Å² and 207 atoms; the film is strained by +2.2% and +1.0% in the plane and −2.2% along its normal", "values": {"electron_barrier_eV": 1.78, "hole_barrier_eV": 0.42, "work_of_separation_J_per_m2": 0.46, "shortest_distance_across_A": 3.13, "interface_dipole_eV": -0.05}, "standard_errors": {"electron_barrier_eV": 0.12, "hole_barrier_eV": 0.12, "interface_dipole_eV": 0.12}, "definitions": {"electron_barrier_eV": "The substrate's conduction edge less the Fermi level.", "hole_barrier_eV": "The Fermi level less the substrate's valence edge.", "work_of_separation_J_per_m2": "The energy to part the interface into two relaxed slabs, with the film still strained.", "shortest_distance_across_A": "The shortest distance between an atom of the substrate and one of the film.", "interface_dipole_eV": "How far joining raises the film's levels against the substrate's, from where a common vacuum level puts them.", "standard_errors": "Rough allowances for tied endings, a field in a slab, charge in r²SCAN's bands or a semimetal's gap on the k-mesh. They aren't statistical, and leave out the method's own error."}, "search": ["the learned potential PET-MAD, with D3's dispersion, relaxed 32 placings of 2 pairs of endings, and has a work of separation of 0.44 J/m² for this one", "MnSe ends, before relaxing and in one cell of its face, in Mn₂Se₂, Mn₂Se₂ at 2.7 Å", "Sb₂Te ends, before relaxing and in one cell of its face, in Sb, Sb at 1.5 Å", "the potential has no spin, and was given Mg in place of Mn"], "other_endings": ["in the same DFT with Sb₂Te ending in Te, Sb at 1.7 Å, which ranks 0.06 J/m² behind: electron barrier 1.95 eV, hole barrier 0.25 eV, dipole −0.10 eV and work of separation 0.39 J/m², with a bare work function of 4.60 eV for Sb₂Te and Te–Mn nearest across (its joined cell's furthest atom, of Mn, moved 0.14 Å; less sure, for charge in r²SCAN's own bands)"], "bonding": "shortest distance across 3.13 Å (Sb–Mn, the film's atom first); contacts within 1.17 times their covalent radii and 0.7 Å of both atoms' shortest: Sb–Mn 3.4 per nm² at 3.13–3.22 Å", "magnetism": ["bulk MnSe is antiferromagnetic, with 4.4 µB on Mn, which came lowest from 3 collinear starts in VASP's r²SCAN before it was relaxed, by 59 meV for each magnetic atom; longer and non-collinear orders weren't tried, and the real crystal's may differ", "in our DFT code's spheres, which differ from VASP's, its magnetic atoms nearest the interface have 4.3 to 4.4 µB on Mn, against 4.3 µB on Mn at the bare face; inside the slab they have 4.4 µB on Mn", "MnSe's cells are counted as magnetic ones, and its slab's moments needn't cancel", "MnSe's spin–orbit shifts are for one arbitrary direction of its spins", "with spins started as in the bulk, the joined cell has 0.0 µB, and its parts 0.0"], "moments_of_the_structures_atoms_bohr_magnetons": [4.36, 0.02, -4.36, -0.02, 4.38, -0.01, -4.38, 0.01, 4.36, 0.0, -4.36, -0.0, 4.35, -0.0, -4.35, 0.0, 4.35, 0.0, -4.35, -0.0, 4.35, 0.0, -4.35, -0.0, 4.35, -0.0, -4.35, 0.0, 4.35, 0.01, -4.36, -0.01, 4.33, -0.01, -4.35, 0.01, 4.36, 0.02, -4.36, -0.02, 4.38, -0.01, -4.38, 0.01, 4.36, 0.0, -4.36, -0.0, 4.35, -0.0, -4.35, 0.0, 4.35, -0.0, -4.35, 0.0, 4.35, 0.0, -4.35, -0.0, 4.36, -0.0, -4.36, 0.0, 4.35, 0.0, -4.36, -0.0, 4.35, -0.01, -4.31, 0.01, 4.36, 0.02, -4.36, -0.02, 4.38, -0.01, -4.38, 0.01, 4.36, 0.0, -4.36, -0.0, 4.35, -0.0, -4.35, 0.0, 4.35, -0.0, -4.35, 0.0, 4.35, 0.0, -4.35, -0.0, 4.36, -0.0, -4.36, 0.0, 4.36, 0.01, -4.36, -0.01, 4.35, -0.01, -4.33, 0.01, 4.36, 0.02, -4.36, -0.02, 4.38, -0.01, -4.38, 0.01, 4.36, 0.0, -4.36, -0.0, 4.35, -0.0, -4.35, 0.0, 4.35, 0.0, -4.35, 0.0, 4.35, 0.0, -4.35, -0.0, 4.36, -0.0, -4.36, 0.0, 4.36, 0.0, -4.36, -0.01, 4.31, -0.01, -4.35, 0.01, 0.0, -0.0, 0.0, 0.0, -0.0, 0.0, 0.0, -0.01, -0.0, -0.0, 0.0, -0.0, 0.0, 0.0, 0.0, -0.0, 0.0, -0.0, 0.0, -0.0, 0.0, -0.0, -0.0, -0.0, 0.0, -0.01, 0.0, -0.0, 0.0, 0.0, -0.0, 0.0, -0.0, 0.0, 0.0, 0.0, 0.0, 0.0, -0.0, 0.0, 0.0, 0.0, -0.0, 0.01, -0.0, -0.0, 0.0, -0.0, -0.0, -0.0, 0.01, -0.0, -0.0, -0.01, 0.0, -0.0, 0.0, -0.0, -0.0, -0.01, 0.0, -0.0, 0.01], "structure": {"cell_A": [[-7.639, 0.0, 0.0], [-3.82, -15.26, 0.0], [0.0, 0.0, 53.76]], "symbols": "Mn Se Mn Se Mn Se Mn Se Mn Se Mn Se Mn Se Mn Se Mn Se Mn Se Mn Se Mn Se Mn Se Mn Se Mn Se Mn Se Mn Se Mn Se Mn Se Mn Se Mn Se Mn Se Mn Se Mn Se Mn Se Mn Se Mn Se Mn Se Mn Se Mn Se Mn Se Mn Se Mn Se Mn Se Mn Se Mn Se Mn Se Mn Se Mn Se Mn Se Mn Se Mn Se Mn Se Mn Se Mn Se Mn Se Mn Se Mn Se Mn Se Mn Se Mn Se Mn Se Mn Se Mn Se Mn Se Mn Se Mn Se Mn Se Mn Se Mn Se Mn Se Mn Se Mn Se Mn Se Mn Se Mn Se Mn Se Mn Se Mn Se Mn Se Mn Se Mn Se Te Sb Te Sb Te Sb Sb Sb Sb Te Sb Te Sb Te Sb Sb Sb Sb Te Sb Te Sb Te Sb Sb Sb Sb Te Sb Te Sb Te Sb Sb Sb Sb Te Sb Te Sb Te Sb Sb Sb Sb Te Sb Te Sb Te Sb Sb Sb Sb Te Sb Te Sb Te Sb Sb Sb Sb", "substrate_atoms": 144, "positions_from_the_learned_potential_A": [[-7.64, -0.02, 7.22], [-5.73, -5.75, 6.99], [-7.64, -3.84, 7.22], [-5.73, -1.94, 6.99], [-5.73, -5.75, 9.74], [-7.64, -3.84, 9.85], [-5.73, -1.93, 9.75], [-7.64, -0.03, 9.85], [-7.64, -3.84, 12.56], [-5.73, -1.94, 12.56], [-7.64, -0.03, 12.56], [-5.73, -5.75, 12.56], [-5.73, -1.93, 15.26], [-7.64, -0.02, 15.26], [-5.73, -5.75, 15.26], [-7.64, -3.84, 15.26], [-7.64, -0.02, 17.96], [-5.73, -5.74, 17.96], [-7.64, -3.83, 17.96], [-5.73, -1.93, 17.96], [-5.73, -5.74, 20.66], [-7.64, -3.83, 20.66], [-5.73, -1.92, 20.66], [-7.64, -0.01, 20.66], [-7.64, -3.82, 23.36], [-5.73, -1.92, 23.36], [-7.64, -0.01, 23.36], [-5.73, -5.73, 23.36], [-5.71, -1.91, 26.13], [-0.0, -0.01, 26.06], [-5.72, -5.73, 26.14], [-7.64, -3.82, 26.06], [-7.64, -7.62, 28.72], [-5.73, -5.72, 28.87], [-3.82, -3.82, 28.77], [-5.73, -1.91, 28.86], [-3.82, -0.02, 7.22], [-1.91, -5.75, 6.99], [-3.82, -3.84, 7.22], [-1.91, -1.94, 6.99], [-1.91, -5.75, 9.74], [-3.82, -3.84, 9.85], [-1.91, -1.93, 9.75], [-3.82, -0.03, 9.85], [-3.82, -3.84, 12.56], [-1.91, -1.94, 12.56], [-3.82, -0.03, 12.56], [-1.91, -5.75, 12.56], [-1.91, -1.93, 15.26], [-3.82, -0.02, 15.26], [-1.91, -5.75, 15.26], [-3.82, -3.84, 15.26], [-3.82, -0.02, 17.96], [-1.91, -5.74, 17.96], [-3.82, -3.83, 17.96], [-1.91, -1.93, 17.96], [-1.91, -5.74, 20.66], [-3.82, -3.83, 20.66], [-1.91, -1.92, 20.66], [-3.82, -0.01, 20.66], [-3.82, -3.82, 23.36], [-1.91, -1.92, 23.36], [-3.82, -0.01, 23.36], [-1.91, -5.73, 23.36], [-1.92, -1.91, 26.14], [-3.81, -0.01, 26.09], [-1.92, -5.73, 26.14], [-3.81, -3.82, 26.09], [-3.82, -7.65, 28.76], [-1.91, -5.73, 28.9], [-7.64, -3.81, 28.66], [-1.9, -1.91, 28.91], [-7.64, -7.65, 7.22], [-5.73, -13.38, 6.99], [-7.64, -11.47, 7.22], [-5.73, -9.57, 6.99], [-5.73, -13.38, 9.74], [-7.64, -11.47, 9.85], [-5.73, -9.56, 9.75], [-7.64, -7.66, 9.85], [-7.64, -11.47, 12.56], [-5.73, -9.56, 12.56], [-7.64, -7.66, 12.56], [-5.73, -13.38, 12.56], [-5.73, -9.56, 15.26], [-7.64, -7.65, 15.26], [-5.73, -13.38, 15.26], [-7.64, -11.47, 15.26], [-7.64, -7.65, 17.96], [-5.73, -13.37, 17.96], [-7.64, -11.46, 17.96], [-5.73, -9.56, 17.96], [-5.73, -13.37, 20.66], [-7.64, -11.46, 20.66], [-5.73, -9.55, 20.66], [-7.64, -7.64, 20.66], [-7.64, -11.45, 23.36], [-5.73, -9.55, 23.36], [-7.64, -7.64, 23.36], [-5.73, -13.36, 23.36], [-5.73, -9.54, 26.14], [-7.64, -7.64, 26.08], [-5.74, -13.35, 26.14], [-7.64, -11.45, 26.09], [-3.82, -0.0, 28.77], [-5.73, -13.36, 28.9], [-3.82, -11.47, 28.72], [-5.73, -9.54, 28.9], [-3.82, -7.65, 7.22], [-9.55, -13.38, 6.99], [-3.82, -11.47, 7.22], [-9.55, -9.57, 6.99], [-9.55, -13.38, 9.74], [-3.82, -11.47, 9.85], [-9.55, -9.56, 9.75], [-3.82, -7.66, 9.85], [-3.82, -11.47, 12.56], [-9.55, -9.56, 12.56], [-3.82, -7.66, 12.56], [-9.55, -13.38, 12.56], [-9.55, -9.56, 15.26], [-3.82, -7.65, 15.26], [-9.55, -13.38, 15.26], [-3.82, -11.47, 15.26], [-3.82, -7.65, 17.96], [-9.55, -13.37, 17.96], [-3.82, -11.46, 17.96], [-9.55, -9.56, 17.96], [-9.55, -13.37, 20.66], [-3.82, -11.46, 20.66], [-9.55, -9.55, 20.66], [-3.82, -7.64, 20.66], [-3.82, -11.45, 23.36], [-9.55, -9.55, 23.36], [-3.82, -7.64, 23.36], [-9.55, -13.36, 23.36], [-9.55, -9.55, 26.14], [-3.82, -7.64, 26.09], [-9.54, -13.36, 26.14], [-3.82, -11.45, 26.08], [-7.64, -0.01, 28.66], [-9.55, -13.37, 28.88], [-7.64, -11.44, 28.76], [-9.55, -9.55, 28.9], [-2.54, -6.25, 46.77], [-8.89, -8.42, 45.12], [-7.61, -6.24, 43.19], [-2.5, -6.24, 41.3], [-8.87, -8.43, 39.65], [-7.6, -6.25, 37.17], [-2.5, -6.25, 35.69], [-8.88, -8.45, 33.42], [-7.57, -6.3, 31.96], [-6.36, -8.43, 46.77], [-5.07, -10.6, 45.12], [-3.79, -8.42, 43.19], [-6.32, -8.42, 41.3], [-5.05, -10.61, 39.65], [-3.78, -8.43, 37.17], [-6.32, -8.43, 35.7], [-5.06, -10.58, 33.42], [-3.77, -8.37, 31.95], [-6.36, -12.79, 46.77], [-5.07, -14.96, 45.12], [-3.79, -12.78, 43.19], [-6.32, -12.78, 41.3], [-5.05, -14.97, 39.65], [-3.78, -12.79, 37.17], [-6.32, -12.79, 35.69], [-5.06, -14.95, 33.4], [-3.76, -12.72, 31.95], [-10.18, -10.61, 46.77], [-8.89, -12.78, 45.12], [-7.61, -10.6, 43.19], [-10.14, -10.6, 41.3], [-8.87, -12.79, 39.65], [-7.6, -10.61, 37.17], [-10.14, -10.61, 35.69], [-8.87, -12.8, 33.44], [-7.59, -10.66, 31.95], [-2.54, -1.89, 46.77], [-1.25, -4.06, 45.12], [-7.61, -1.88, 43.19], [-2.5, -1.88, 41.3], [-1.23, -4.07, 39.65], [-7.6, -1.89, 37.17], [-2.5, -1.89, 35.69], [-1.24, -4.08, 33.4], [-7.56, -1.88, 31.97], [-10.18, -14.97, 46.77], [-5.07, -1.88, 45.12], [-7.61, -14.96, 43.19], [-10.14, -14.96, 41.3], [-5.05, -1.89, 39.65], [-7.6, -14.97, 37.17], [-10.14, -14.97, 35.7], [-5.04, -1.88, 33.46], [-7.61, -14.99, 31.95], [-6.36, -4.07, 46.77], [-5.07, -6.24, 45.12], [-3.79, -4.06, 43.19], [-6.32, -4.06, 41.3], [-5.05, -6.25, 39.65], [-3.78, -4.07, 37.17], [-6.32, -4.07, 35.7], [-5.05, -6.23, 33.44], [-3.79, -4.05, 31.95]], "relaxed_positions_A": [[-7.64, -0.02, 7.22], [-5.73, -5.75, 6.99], [-7.64, -3.84, 7.22], [-5.73, -1.94, 6.99], [-5.73, -5.75, 9.74], [-7.64, -3.84, 9.85], [-5.73, -1.93, 9.75], [-7.64, -0.03, 9.85], [-7.64, -3.84, 12.56], [-5.73, -1.94, 12.56], [-7.64, -0.03, 12.56], [-5.73, -5.75, 12.56], [-5.73, -1.93, 15.26], [-7.64, -0.02, 15.26], [-5.73, -5.75, 15.26], [-7.64, -3.84, 15.26], [-7.64, -0.02, 17.96], [-5.73, -5.74, 17.96], [-7.64, -3.83, 17.96], [-5.73, -1.93, 17.96], [-5.73, -5.74, 20.66], [-7.64, -3.83, 20.66], [-5.73, -1.92, 20.66], [-7.64, -0.01, 20.66], [-7.64, -3.82, 23.36], [-5.73, -1.92, 23.36], [-7.64, -0.01, 23.36], [-5.73, -5.73, 23.36], [-5.71, -1.94, 26.14], [-0.0, -0.02, 26.04], [-5.71, -5.75, 26.14], [-7.64, -3.84, 26.04], [-7.64, -7.59, 28.69], [-5.73, -5.71, 28.83], [-3.82, -3.8, 28.76], [-5.73, -1.91, 28.82], [-3.82, -0.02, 7.22], [-1.91, -5.75, 6.99], [-3.82, -3.84, 7.22], [-1.91, -1.94, 6.99], [-1.91, -5.75, 9.74], [-3.82, -3.84, 9.85], [-1.91, -1.93, 9.75], [-3.82, -0.03, 9.85], [-3.82, -3.84, 12.56], [-1.91, -1.94, 12.56], [-3.82, -0.03, 12.56], [-1.91, -5.75, 12.56], [-1.91, -1.93, 15.26], [-3.82, -0.02, 15.26], [-1.91, -5.75, 15.26], [-3.82, -3.84, 15.26], [-3.82, -0.02, 17.96], [-1.91, -5.74, 17.96], [-3.82, -3.83, 17.96], [-1.91, -1.93, 17.96], [-1.91, -5.74, 20.66], [-3.82, -3.83, 20.66], [-1.91, -1.92, 20.66], [-3.82, -0.01, 20.66], [-3.82, -3.82, 23.36], [-1.91, -1.92, 23.36], [-3.82, -0.01, 23.36], [-1.91, -5.73, 23.36], [-1.92, -1.94, 26.15], [-3.81, -0.02, 26.08], [-1.92, -5.76, 26.15], [-3.81, -3.84, 26.08], [-3.82, -7.62, 28.75], [-1.91, -5.72, 28.86], [-7.64, -3.79, 28.63], [-1.9, -1.91, 28.86], [-7.64, -7.65, 7.22], [-5.73, -13.38, 6.99], [-7.64, -11.47, 7.22], [-5.73, -9.57, 6.99], [-5.73, -13.38, 9.74], [-7.64, -11.47, 9.85], [-5.73, -9.56, 9.75], [-7.64, -7.66, 9.85], [-7.64, -11.47, 12.56], [-5.73, -9.56, 12.56], [-7.64, -7.66, 12.56], [-5.73, -13.38, 12.56], [-5.73, -9.56, 15.26], [-7.64, -7.65, 15.26], [-5.73, -13.38, 15.26], [-7.64, -11.47, 15.26], [-7.64, -7.65, 17.96], [-5.73, -13.37, 17.96], [-7.64, -11.46, 17.96], [-5.73, -9.56, 17.96], [-5.73, -13.37, 20.66], [-7.64, -11.46, 20.66], [-5.73, -9.55, 20.66], [-7.64, -7.64, 20.66], [-7.64, -11.45, 23.36], [-5.73, -9.55, 23.36], [-7.64, -7.64, 23.36], [-5.73, -13.36, 23.36], [-5.73, -9.56, 26.15], [-7.64, -7.65, 26.06], [-5.74, -13.38, 26.15], [-7.64, -11.46, 26.08], [-3.82, 0.02, 28.76], [-5.73, -13.35, 28.86], [-3.82, -11.44, 28.7], [-5.73, -9.53, 28.85], [-3.82, -7.65, 7.22], [-9.55, -13.38, 6.99], [-3.82, -11.47, 7.22], [-9.55, -9.57, 6.99], [-9.55, -13.38, 9.74], [-3.82, -11.47, 9.85], [-9.55, -9.56, 9.75], [-3.82, -7.66, 9.85], [-3.82, -11.47, 12.56], [-9.55, -9.56, 12.56], [-3.82, -7.66, 12.56], [-9.55, -13.38, 12.56], [-9.55, -9.56, 15.26], [-3.82, -7.65, 15.26], [-9.55, -13.38, 15.26], [-3.82, -11.47, 15.26], [-3.82, -7.65, 17.96], [-9.55, -13.37, 17.96], [-3.82, -11.46, 17.96], [-9.55, -9.56, 17.96], [-9.55, -13.37, 20.66], [-3.82, -11.46, 20.66], [-9.55, -9.55, 20.66], [-3.82, -7.64, 20.66], [-3.82, -11.45, 23.36], [-9.55, -9.55, 23.36], [-3.82, -7.64, 23.36], [-9.55, -13.36, 23.36], [-9.55, -9.57, 26.16], [-3.82, -7.66, 26.08], [-9.54, -13.38, 26.15], [-3.82, -11.47, 26.07], [-7.64, 0.02, 28.63], [-9.55, -13.36, 28.84], [-7.64, -11.41, 28.75], [-9.55, -9.55, 28.86], [-2.52, -6.24, 46.76], [-8.88, -8.42, 45.11], [-7.6, -6.24, 43.18], [-2.49, -6.24, 41.29], [-8.85, -8.42, 39.64], [-7.59, -6.24, 37.17], [-2.49, -6.25, 35.67], [-8.88, -8.46, 33.38], [-7.58, -6.3, 31.89], [-6.34, -8.42, 46.76], [-5.06, -10.6, 45.11], [-3.78, -8.42, 43.18], [-6.31, -8.42, 41.29], [-5.03, -10.6, 39.64], [-3.77, -8.42, 37.17], [-6.31, -8.42, 35.68], [-5.06, -10.57, 33.38], [-3.78, -8.36, 31.88], [-6.34, -12.78, 46.76], [-5.06, -14.96, 45.11], [-3.78, -12.78, 43.18], [-6.31, -12.78, 41.29], [-5.03, -14.96, 39.64], [-3.77, -12.78, 37.17], [-6.31, -12.78, 35.67], [-5.06, -14.94, 33.36], [-3.77, -12.72, 31.89], [-10.16, -10.6, 46.76], [-8.88, -12.78, 45.11], [-7.6, -10.6, 43.18], [-10.13, -10.6, 41.29], [-8.85, -12.78, 39.64], [-7.59, -10.6, 37.17], [-10.13, -10.61, 35.67], [-8.87, -12.81, 33.4], [-7.6, -10.67, 31.88], [-2.52, -1.88, 46.76], [-1.24, -4.06, 45.11], [-7.6, -1.88, 43.18], [-2.49, -1.88, 41.29], [-1.21, -4.06, 39.64], [-7.59, -1.88, 37.17], [-2.49, -1.88, 35.67], [-1.24, -4.08, 33.36], [-7.58, -1.88, 31.91], [-10.16, -14.96, 46.76], [-5.06, -1.88, 45.11], [-7.6, -14.96, 43.18], [-10.13, -14.96, 41.29], [-5.03, -1.88, 39.64], [-7.59, -14.96, 37.17], [-10.13, -14.97, 35.68], [-5.04, -1.89, 33.41], [-7.61, -14.99, 31.88], [-6.34, -4.06, 46.76], [-5.06, -6.24, 45.11], [-3.78, -4.06, 43.18], [-6.31, -4.06, 41.29], [-5.03, -6.24, 39.64], [-3.77, -4.06, 37.17], [-6.31, -4.06, 35.68], [-5.05, -6.23, 33.4], [-3.79, -4.05, 31.88]], "largest_force_eV_per_A": 0.048}, "notes_on_the_results": {"warnings": ["Sb₂Te has few states at its Fermi level, which its faces, strain or doping can therefore move, and it's calculated without spin–orbit coupling. On this k-mesh its slab shows a gap of 0.23 eV, within which that level is unsure, and the standard errors allow half of it."]}, "run_times": ["structure search with the learned potential PET-MAD and D3 (207 atoms): 238 s on 16 vCPUs (AMD EPYC).", "r²SCAN+rVV10 potentials and edges of a bulk crystal in our DFT code (4 atoms): 10 s on 16 vCPUs (AMD EPYC).", "HSE06 band edges of a bulk crystal in our DFT code (4 atoms): 18 s on 16 vCPUs (AMD EPYC).", "r²SCAN+rVV10 relaxation of a slab in our DFT code, 2 runs (207 atoms): 989 to 1,407 s each on 60 vCPUs (Intel Xeon).", "r²SCAN+rVV10 single point of a slab in our DFT code, 3 runs (144 to 207 atoms): 188 to 682 s each on 60 vCPUs (AMD EPYC, Intel Xeon).", "r²SCAN+rVV10 relaxation of a slab in our DFT code, 3 runs (63 to 144 atoms): 51 to 745 s each on 16 vCPUs (Intel Xeon).", "r²SCAN+rVV10 single point of a slab in our DFT code, 2 runs (63 atoms): 51 to 83 s each on 16 vCPUs (Intel Xeon)."]}